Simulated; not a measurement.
{"formula": "Cs8Au5At", "space_group": "I-4", "property": "orbital make-up of the electronic states", "method": {"name": "r²SCAN, with Löwdin's projections of the states", "program": "our DFT code", "known_error": "In our tests on 61 crystals, our DFT code and VASP agreed within 0.05 eV on a centre and 1 point on a share nine times in ten, but another choice of orbitals often changes a share by 10 to 60% of itself, and typically moves a centre by 0.1 eV, or by 0.3 for an early metal's d and 0.7 for a metal's p."}, "notes": ["Our DFT code projects the states on free atoms' orbitals, made orthogonal by Löwdin's method, and our own script averages over energy, so counts and shares are approximate.", "A shell's centre is the mean energy of the middle 80% of its filled states, over all its element's atoms, and its marks are the means around their 10% and 90% points. Its count includes its share of the bonds, so a formally empty shell has one too.", "Energies are from the Fermi level, and states are counted down to −12 eV, or −17 for Cs 5p and At 6p. A shell may have gaps between its marks, so its centre is a mean and needn't be a level. Weight in a distant band can pull a mark far out, and the centre too.", "Densities of states are of both spins, and are converged to about 5%, except beside narrow peaks and in dips. Those at the Fermi level are averaged over about 0.1 eV, so beside a steep edge they take in its tail.", "The empty d shell of Cs isn't projected on, though those of Ca, Sr and Ba are. So the other atoms' figures take in part of that weight, and can read up to about a fifth higher than they would beside one of those three.", "These states are calculated without spin–orbit coupling, which would split At 6p, Au 5d and Cs 5p.", "The remaining notes are on the crystal's structure and ground state.", "Nearly all the compounds of At from which the hull is built are copies of like elements' compounds, so a missing competing phase is likelier than usual.", "Spin–orbit coupling, left out unless a result names it, is strong in At. In our r²SCAN tests it raised four astatides' formation energies by 0.2 eV per At atom, lowered KAtF₄'s by as much, and narrowed the astatides' gaps by up to 0.9 eV."], "caution": "Some of these results are doubtful; see the notes after them.", "values": {"filled_shells": {"Cs 5p": {"electrons_per_atom": 6.0, "centre_eV": -10.9, "lower_mark_eV": -11.2, "upper_mark_eV": -10.7}, "Au 5d": {"electrons_per_atom": 10.0, "centre_eV": -4.27, "lower_mark_eV": -4.4, "upper_mark_eV": -4.2}, "At 6p": {"electrons_per_atom": 5.7, "centre_eV": -4.34, "lower_mark_eV": -4.5, "upper_mark_eV": -4.0}}, "states_at_the_fermi_level_per_eV_per_atom": 0.85, "mean_states_per_eV_per_atom_in_ranges_from_the_fermi_level": {"−1.5 to 0 eV": 0.095, "−0.3 to 0 eV": 0.48, "0 to 0.3 eV": 0.89, "0 to 1.5 eV": 0.95}, "shares_at_the_fermi_level_percent": {"At 6p": 1, "the rest": 99}, "states_at_the_fermi_level_per_eV_per_atom_of_its_element": {"Au 5d": 0.008, "At 6p": 0.13}}, "structure": {"cell": {"a": 11.03, "c": 10.916}, "sites": [["Cs", "8g", 0.0751, 0.3183, 0.9396], ["Cs", "8g", 0.0761, 0.164, 0.3015], ["Au", "2a", 0, 0, 0], ["Au", "8g", 0.13, 0.2491, 0.6191], ["At", "2c", 0, 0.5, 0.25]], "relaxed_in": "r²SCAN", "starting_structure": "a guess, made by putting other elements into another crystal's structure, with its cell estimated from like compounds, by learned potentials and a fit to DFT's volumes"}, "ground_state": {"method": "r²SCAN", "program": "our DFT code", "energy_above_hull_meV_per_atom": 28, "magnetic_order": "none"}, "notes_on_the_results": {"notes": ["Within 1.5 eV of the Fermi level the density of states, per eV and atom and averaged over about 0.1 eV, is highest (1.40) at +1.45 eV. Unaveraged, it is under 0.002, as in a gap or a very light band, from about −3.23 to −0.23 eV.", "The rest of the states lies in shells that aren't named, such as most elements' outer s, or in no orbital, as between the atoms. At the Fermi level it is so large that the named shells are a poor description. Most metals' empty p shells aren't projected on, so their neighbours' counts and shares take in part of that weight.", "The remaining notes are on the crystal's structure and ground state.", "The ground state's Fermi level lies about 0.2 eV above a gap of about 3.0 eV, with 2 electrons between them for every 14 atoms."]}, "run_times": {"this_property": ["Our DFT code, r²SCAN single point with density of states (14 atoms, 5×5×5 k-mesh, 9×9×9 k-mesh for the density of states): 3.5 min on 16 vCPUs (Intel Xeon)."]}}